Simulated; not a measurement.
{"formula": "LaAu2AlSi", "space_group": "P4/nmm", "property": "plasma frequency and Fermi velocity", "method": {"name": "r²SCAN", "program": "The DFT code and BoltzTraP2 26.3.1", "known_error": "In our tests on 28 metals, its plasma frequencies missed the measured ones by 13% in the median and were mostly too high, most of all in the magnets Fe and FeSn, at 1.7 and 2.6 times the measured."}, "notes": ["BoltzTraP2 interpolated the bands from 252 irreducible k-points. The sums over the Fermi surface are at 300 K, without spin–orbit coupling. The plasma frequency is Drude's, unscreened. All electrons are taken to have one mean free path λ, which isn't calculated. Correlations that make electrons heavier are left out."], "structure": {"origin_choice": 2, "cell": {"a": 4.36, "c": 10.599}, "sites": [["La", "2c", 0.25, 0.25, 0.2402], ["Au", "2a", 0.75, 0.25, 0], ["Au", "2c", 0.25, 0.25, 0.6332], ["Al", "2b", 0.75, 0.25, 0.5], ["Si", "2c", 0.25, 0.25, 0.866]], "relaxed_in": "r²SCAN", "starting_structure": "a guess, made by putting other elements into another crystal's structure, and relaxing or resizing it with learned potentials"}, "values": {"plasma_frequency_eV": 4.92, "rms_fermi_velocity_1e5_m_per_s": 7.13, "resistivity_times_mean_free_path_1e-16_ohm_m2": 16.0, "lowest_plasma_frequency_eV": 4.52, "highest_plasma_frequency_eV": 5.11, "resistivity_times_mean_free_path_along_best_axis_1e-16_ohm_m2": 14.7, "resistivity_times_mean_free_path_along_worst_axis_1e-16_ohm_m2": 19.4}, "ground_state": {"method": "r²SCAN", "program": "dft", "energy_above_hull_meV_per_atom": 0, "magnetic_order": "none"}, "notes_on_the_results": {"notes": ["The plasma frequency is 5.11 eV in the ab plane and 4.52 along c, with a root mean square of 4.92. On their own k-mesh, these sums have 0.37 states per eV and atom at the Fermi level.", "The resistivity times λ is 14.7 × 10⁻¹⁶ Ω m² in the ab plane and 19.4 along c, with a harmonic mean of 16.0."]}, "run_times": {"this_property": ["r²SCAN single point with band energies (10 atoms, 256 k-points, bands at 50 k-points): 20 s on 4 vCPUs (AMD EPYC).", "r²SCAN single point with band energies, 4 runs (10 atoms, 256 k-points): from 9 s (bands at 105 k-points) to 17 s (bands at 320 k-points) on 16 vCPUs (AMD EPYC), summing to 52 s.", "BoltzTraP2, band interpolation and Boltzmann transport, 3 runs (10 atoms, 5 bands): from 6 s (50 irreducible k-points) to 14 s (252 irreducible k-points) on 4 vCPUs (AMD EPYC), summing to 26 s.", "Together these used 17 vCPU-minutes."]}}